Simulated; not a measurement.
{"property": "local vibrational modes of a defect", "host": "wurtzite BeO", "formula": "BeO", "defect": "F on a site of O paired with an interstitial H", "symbol": "F_O–H_i", "charge": "-2", "space_group_of_the_host": "P6_3mc", "series": ["Local modes of an interstitial H paired with another defect, in wurtzite BeO", "Local modes of F_O–H_i in wurtzite BeO, by charge", "Local modes of F_O–H_i(-2) across hosts"], "method": "Every value is calculated by DFT, and not measured, in the plane-wave PAW program VASP 6.6.1, and is in the meta-GGA r²SCAN unless it's under another method's name. The cell has 224 sites, on the lattice of r²SCAN in our DFT code, with one mean-value k-point, a cutoff of 500 eV and the PAW files Be, F_GW_new, H_GW and O_GW_new. Its charge has a uniform background, and its forces no correction for that. Each run began with a rough one in PBEsol, from neutral atoms, whose mismatch in charge can set off a BRMIX warning there. The form and spin that it starts from were the lowest at this charge in HSE06, in a search of many sites, shapes and spins in our DFT code, on an earlier build, in which this charge is stable for some Fermi levels. That leaves out states whose carrier spreads into the host's bands. Such a search misses a lower form in about 4% of cases. r²SCAN relaxed that start, and moved each light atom (H#2 and F#1) by ±0.02 Å along three axes. The other force constants began as the perfect supercell's in r²SCAN, with guessed springs for new bonds. Those that a local mode needs were then calculated, by further moves along it, until at least 95% of it lay along calculated moves. That analysis is by our own code. To compare methods, r²SCAN, the screened hybrid HSE06 and the GGAs PBEsol and RPBE were each set to relax the defect in a cell of 104 sites with one k-point, and to move it there along the highest of those modes, up to three (only the highest of a degenerate set), allowing for a small change in their shape. All keep that one lattice. Each method's own would change its values. There is no dispersion term, spin–orbit coupling, temperature or zero-point expansion of the lattice.", "lab_check": "For modes of H, r²SCAN passed a check against 43 measured lines, mostly stretches, in Si, Ge, III–V and II–VI compounds and oxides. Taking the anharmonic fundamental where one is given, it was 3.3% off on average and 12% at worst, and its changes between defects in one host were 15% off, with the right sign in all 61 that were over 3%. Ten of those stretches have only a harmonic value, which was 5% too high on average. With the same anharmonic shifts, HSE06 was about 4% off (mostly too high), PBEsol 6% (mostly too low) and RPBE 3%. For modes of heavier atoms, r²SCAN passed a check against 45 measured lines in semiconductors, with none in an oxide. It found no mode for one. Its harmonic values of the rest were 2.0% off on average and 9% at worst, and its changes between defects in one host were 8% off, with the right sign in 269 of the 270 that were over 3%. HSE06 was about 2% off, and PBEsol and RPBE 3 to 4% too low. Over both H and heavier atoms, 45 isotope shifts were 4.6% off. Most of the measured lines were read in abstracts, reviews and tables, and no mode in a gap of the host's bands was among them.", "known_error": "Most defects' modes in such crystals differ by under 3% between this cell and a smaller one. But among those for which the smaller was given up, as here, they differed by up to 15%, and no cell larger than this one was tried. Harder PAW files at 950 eV changed 115 defects' modes by 0.5% on average and 7% at most. Moving every atom changed three defects' by at most 0.2%. A mode near a band's edge can count as local in one cell and not in another, and one can be missed if it's weakly localised, above all in a gap, or if it lies mostly on a displaced neighbour. Under 1,000 cm⁻¹ HSE06's values, which come from its forces, are now and then rough. ", "definitions": "A local mode here lies outside the perfect crystal's phonon bands (over 1% above their top, or in a gap and 2.5% clear of them), and has at least 30% of its kinetic energy on the light atoms and their neighbours. The defect's other atoms may have modes of their own, which are given apart, and only where they were calculated and lie over 2% above the bands. The point group is that of the atoms within about 3 Å of the defect, to 0.05 Å. Modes that it makes degenerate are given as one, at their mean, since the cell's shape and its k-points can split them, and can lower the point group too. Wavenumbers are harmonic unless they're called anharmonic, and are for each element's commonest isotope. Whether a mode shows in infrared absorption or Raman scattering isn't calculated. A light atom's force constants and own wavenumbers are with every other atom held, along its three principal axes, and aren't lines of a spectrum. Its quartiles are those of the wavenumbers among which its kinetic energy along that axis is shared once all atoms move. Inside the host's bands these are rough, since they rest mostly on the perfect crystal's force constants, and are no sharp lines. A small v is a vacancy.", "notes": ["A smaller cell, of 104 sites, was tried first and given up. A light atom's bond came out 1.6% off the search's."], "structure_in_r²SCAN": {"shape": "One F lies 0.79 Å from a 4-fold site of O, with 3 Be at 1.46 to 1.75 Å. One H lies between the sites, with 3 Be at 1.40 to 1.49 Å. Those two atoms are 2.03 Å apart. Of the host's other atoms, these have drawn together: Be–Be from 2.69 to 2.21 Å, Be–Be from 2.68 to 2.08 Å, Be–Be from 2.68 to 2.08 Å and Be–Be from 2.68 to 2.09 Å. Of the host's other atoms, these have drawn apart: Be–O from 1.65 to 2.26 Å.", "point_group": "Cs", "atoms_Å": {"F#1": "0.000 0.000 0.000", "H#2": "0.006 1.033 1.743", "Be#3": "1.101 0.257 1.337", "Be#4": "-1.105 0.279 1.332", "Be#5": "0.001 -0.344 -1.418", "Be#6": "0.004 2.433 1.244"}, "largest_force_left_eV/Å": 0.01}, "electrons_in_r²SCAN": {"net_spin_μB": 0, "least_gap_within_one_spin_at_the_k_point_eV": 3.95, "energies_of_other_net_spins_above_it_unrelaxed_with_104_sites_and_one_k_point_eV": {"2 μB": 2.92}}, "top_of_the_host's_phonon_bands_in_r²SCAN": "1090 cm⁻¹, from the force constants of a perfect cell of 224 sites. Those lack the long-range field of the longest longitudinal optical waves, which may lie higher, or in a gap. Without that field a gap among the optical bands can also close, and a mode in it then isn't listed.", "local_modes": [{"r²SCAN_wavenumber_cm⁻¹": 2060, "degeneracy": 1, "lies": "89% above the host's phonon bands", "shares_of_its_kinetic_energy": {"H#2": 0.97}, "moves_for_a_longest_of_1": {"H#2": "-1.00 0.06 0.00"}, "changes_of_bonds_with_those_moves": {"H#2–Be#3": 0.84, "H#2–Be#4": -0.79}, "direction_of_H#2's_move": "90° from the c axis", "isotopes_in_r²SCAN": [{"change": "D in place of H at H#2", "wavenumber_cm⁻¹": 1484, "shift_cm⁻¹": -576.5, "ratio_of_H's_to_D's": 1.389}], "by_method_with_104_sites_and_one_k_point_cm⁻¹": {"r²SCAN": 2057, "HSE06": 2059, "PBEsol": 2013, "RPBE": 2040}, "methods'_range_as_%_of_their_mean": 2.2}, {"r²SCAN_wavenumber_cm⁻¹": 1948, "degeneracy": 1, "lies": "79% above the host's phonon bands", "shares_of_its_kinetic_energy": {"H#2": 0.96}, "moves_for_a_longest_of_1": {"H#2": "-0.06 -0.98 -0.18"}, "changes_of_bonds_with_those_moves": {"H#2–Be#3": -0.58, "H#2–Be#4": -0.66, "H#2–Be#6": 0.87}, "direction_of_H#2's_move": "80° from the c axis", "isotopes_in_r²SCAN": [{"change": "D in place of H at H#2", "wavenumber_cm⁻¹": 1409, "shift_cm⁻¹": -538.7, "ratio_of_H's_to_D's": 1.382}], "by_method_with_104_sites_and_one_k_point_cm⁻¹": {"r²SCAN": 1923, "HSE06": 1920, "PBEsol": 1864, "RPBE": 1902}, "methods'_range_as_%_of_their_mean": 3.1}, {"r²SCAN_wavenumber_cm⁻¹": 1656, "degeneracy": 1, "lies": "52% above the host's phonon bands", "shares_of_its_kinetic_energy": {"H#2": 0.96}, "moves_for_a_longest_of_1": {"H#2": "-0.01 -0.19 0.98"}, "changes_of_bonds_with_those_moves": {"H#2–Be#3": 0.21, "H#2–Be#4": 0.19, "H#2–Be#6": 0.53}, "direction_of_H#2's_move": "11° from the c axis", "isotopes_in_r²SCAN": [{"change": "D in place of H at H#2", "wavenumber_cm⁻¹": 1204, "shift_cm⁻¹": -452.1, "ratio_of_H's_to_D's": 1.375}], "by_method_with_104_sites_and_one_k_point_cm⁻¹": {"r²SCAN": 1643, "HSE06": 1626, "PBEsol": 1593, "RPBE": 1597}, "methods'_range_as_%_of_their_mean": 3.1}], "light_atoms_in_r²SCAN": [{"atom": "H#2", "neighbours_Å": {"Be#3": 1.403, "Be#4": 1.404, "Be#6": 1.486}, "principal_axes": [{"axis": "-1.00 0.06 0.00", "force_constant_eV/Å²": 15.2, "own_wavenumber_cm⁻¹": 2027, "quartiles_cm⁻¹": [2060, 2060, 2060]}, {"axis": "0.06 0.98 0.17", "force_constant_eV/Å²": 13.6, "own_wavenumber_cm⁻¹": 1913, "quartiles_cm⁻¹": [1950, 1950, 1950]}, {"axis": "-0.01 -0.17 0.99", "force_constant_eV/Å²": 9.8, "own_wavenumber_cm⁻¹": 1626, "quartiles_cm⁻¹": [1660, 1660, 1660]}], "harmonic_zero_point_energy_saved_by_D_meV": 100}, {"atom": "F#1", "neighbours_Å": {"Be#5": 1.459, "Be#3": 1.751, "Be#4": 1.753}, "principal_axes": [{"axis": "0.00 0.14 0.99", "force_constant_eV/Å²": 35.9, "own_wavenumber_cm⁻¹": 717, "quartiles_cm⁻¹": [400, 650, 900]}, {"axis": "1.00 -0.03 0.00", "force_constant_eV/Å²": 7.51, "own_wavenumber_cm⁻¹": 328, "quartiles_cm⁻¹": [200, 230, 290]}, {"axis": "0.03 0.99 -0.14", "force_constant_eV/Å²": 4.51, "own_wavenumber_cm⁻¹": 254, "quartiles_cm⁻¹": [160, 160, 210]}]}], "bonds_by_method_with_104_sites_and_one_k_point_Å": {"mean from H#2 to Be#3 and Be#4": {"r²SCAN": 1.406, "HSE06": 1.409, "PBEsol": 1.418, "RPBE": 1.409}, "F#1–Be#5": {"r²SCAN": 1.461, "HSE06": 1.461, "PBEsol": 1.473, "RPBE": 1.474}}, "host_crystal": {"primitive_cell_Å": ["2.6907 0.0000 0.0000", "-1.3454 2.3303 0.0000", "0.0000 0.0000 4.3706"], "supercell_matrices": {"224 sites": [[-3, -5, 1], [-5, -3, -1], [4, 1, -2]], "104 sites": [[-1, -4, 0], [-3, 1, 0], [-1, -2, -2]]}}, "run_times": ["r²SCAN relaxation, force constants and local modes, in VASP, in the small cell (105 atoms): 2,419 s on 16 vCPUs (AMD EPYC).", "r²SCAN relaxation, force constants and local modes, in VASP, in the main cell (225 atoms): 3,967 s on 32 vCPUs (AMD EPYC).", "r²SCAN relaxation and displacements, in VASP, in the small cell (105 atoms): 1,274 s on 16 vCPUs (Intel Xeon).", "HSE06 relaxation and displacements, in VASP, in the small cell (105 atoms): 1,926 s on 16 vCPUs (Intel Xeon).", "PBEsol relaxation and displacements, in VASP, in the small cell (105 atoms): 420 s on 16 vCPUs (Intel Xeon).", "RPBE relaxation and displacements, in VASP, in the small cell (105 atoms): 525 s on 16 vCPUs (Intel Xeon).", "r²SCAN single point at another spin, in VASP, in the small cell (105 atoms): 149 s on 16 vCPUs (Intel Xeon)."]}